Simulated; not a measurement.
{"formula": "Ra2HgF8", "space_group": "Immm", "property": "magnetic ground state among collinear orders", "method": {"name": "r²SCAN", "program": "dft", "known_error": "On oxides and halides that come out as metals without a U in our tests, it told rightly whether a magnet has a net moment or is an antiferromagnet in 25 of 44, and gave moments to 32 of 38 that have no magnetic order."}, "notes": ["The moments are spins alone, and a site's is that within a sphere whose radius is about 0.4 of its atom's shortest bond.", "A label such as F1 counts that element's sites, in the structure's order.", "The values with spin–orbit coupling rest on a further run, with no atom moved and the spins started along c. All the others leave it out.", "The polarisation is averaged over about 0.1 eV.", "Nearly all the compounds of Ra from which the hull is built are copies of like elements' compounds, so a missing competing phase is likelier than usual.", "Without a U, r²SCAN can turn an insulating oxide or halide with moments into a metal.", "r²SCAN can give a metal moments that are too large, or that the real one lacks, and can choose the wrong order."], "caution": "Some of these results are doubtful; see the notes after them.", "values": {"magnetic_order": "ferromagnetic", "kind_of_order_is_decided_in_this_method": false, "net_moment_μB_per_formula_unit": 0.7, "magnetisation_T": 0.045, "site_moments_μB": {"Hg": 0.12, "F1": 0.18, "F3": 0.06}, "spin_polarisation_at_fermi_level_percent": 56, "with_spin_orbit": {"sizes_of_spin_moments_μB": {"F": {"from": 0.01, "to": 0.17}}, "net_spin_moment_μB_per_formula_unit": 0.67}, "without_it_on_the_same_k_points": {"sizes_of_spin_moments_μB": {"F": {"from": 0.01, "to": 0.18}}, "net_spin_moment_μB_per_formula_unit": 0.72}, "list_of_orders": [{"order": "parallel spins", "energy_meV_per_magnetic_atom": 0}, {"order": "spins opposed in none of the F1–F1 pairs at 4.78 Å and all at 7.32 Å", "energy_meV_per_magnetic_atom": 0.7}, {"order": "spins opposed in all of the F1–F1 pairs at 4.78 Å and half at 7.32 Å", "energy_meV_per_magnetic_atom": 26}, {"order": "no moments", "energy_meV_per_magnetic_atom": 56}]}, "structure": {"cell": {"a": 4.784, "b": 5.442, "c": 13.838}, "sites": [["Ra", "4i", 0, 0, 0.3324], ["Hg", "2a", 0, 0, 0], ["F", "4h", 0, 0.2639, 0.5], ["F", "4j", 0.5, 0, 0.2282], ["F", "8l", 0, 0.2415, 0.1087]], "relaxed_in": "r²SCAN", "starting_structure": "a guess, made by putting other elements into another crystal's structure, with its cell estimated from like compounds, by learned potentials and a fit to DFT's volumes"}, "ground_state": {"method": "r²SCAN", "program": "dft", "energy_above_hull_meV_per_atom": 15}, "notes_on_the_results": {"notes": ["By their coarse meshes of k-points, the list's energies can be several meV off.", "The magnetic order is undecided, since the lowest states are too close to rank with confidence. One of them has opposed spins and no net moment, and the values are for another.", "This is the lowest state found from 11 collinear starts. The list's distances and energies, per Hg, are from rougher runs with fewer k-points, on the structure relaxed from parallel spins. With the full k-points, and relaxed only where that promised a gain, the best other state lies 0.9 meV per Hg higher.", "The majority spin has a gap of 0.54 eV, with the Fermi level within 0.05 eV of its upper edge."]}}